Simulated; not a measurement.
{"series": "Adsorption of Hthd on Si(100)", "what_changes": "how the surface is ended", "about": "These values are gathered from the members' own records, and the series may have further members that aren't given here. A pair of members is compared in the methods that have both. The methods disagree on it if two put it in opposite orders, each by more than any stated margin, and it's otherwise too close to tell if one is within that margin. Signs are counted likewise. A percentage is null where the mean size is within the margin. Agreement between methods doesn't show that they're right.", "quantities": [{"quantity": "adsorption energy, in eV", "methods_and_checks": ["Plane-wave PAW DFT, with one adsorbate in a periodic slab's cell. A learned potential proposed the poses, r²SCAN+rVV10 relaxed the best, and the other functionals took its lowest structure, which they relaxed again on metals and left as it was elsewhere, so another form may be lower in them. Each value is for the lowest structure found in which the adsorbate stays whole, counted from the clean slab and the free adsorbate, and is negative for binding. A member that reacted in every start, or in effect in its lowest structure, is missing. Reactions weren't searched for and no barrier was calculated, so a member with no remark on a lower product may be only metastable too. Members can also differ in their cell, as each one's coverage shows, and unlike surfaces in their slab's thickness and in how fully they're ended."], "members": [{"member": "Si(100)-(2×1), with one Cl on each dimer atom", "note": "0.4 per nm²; no bond to the surface; its class is unchecked against measurements", "r²SCAN+rVV10": -0.54, "rev-vdW-DF2": -0.49, "RPBE-D3": -0.47, "HSE06-D3": -0.56, "ωB97M-V": -0.62}, {"member": "Si(100)-(2×1), with one H on each dimer atom", "note": "0.4 per nm²; no bond to the surface; the search also met a lower product of a reaction, at -1.30 eV in r²SCAN+rVV10; its class is unchecked against measurements", "r²SCAN+rVV10": -0.49, "rev-vdW-DF2": -0.5, "RPBE-D3": -0.47, "HSE06-D3": -0.61, "ωB97M-V": -0.61}, {"member": "Si(100)-(2×1), with one OH and one H on each dimer, and every OH on the same side of the row", "note": "0.4 per nm²; hydrogen-bonded; counted from a metastable form of the clean slab; its class is unchecked against measurements", "r²SCAN+rVV10": -0.84, "rev-vdW-DF2": -0.79, "RPBE-D3": -0.73, "HSE06-D3": -0.88, "ωB97M-V": -0.9}], "agreement": {"margin": 0.05, "all methods": {"on_each_member's_sign": {"agree": 3, "disagree": 0}, "on_each_pair's_order": {"agree": 2, "disagree": 0, "too_close_to_tell": 1}}, "rev-vdW-DF2 against r²SCAN+rVV10": {"on_each_member's_sign": {"agree": 3, "disagree": 0}, "on_each_pair's_order": {"agree": 2, "disagree": 0, "too_close_to_tell": 1}, "mean_difference": 0.03, "mean_absolute_difference_as_percent_of_the_mean_size": 5.9, "mean_absolute_difference_in_changes_between_members_as_percent_of_their_mean_size": 17.1}, "RPBE-D3 against r²SCAN+rVV10": {"on_each_member's_sign": {"agree": 3, "disagree": 0}, "on_each_pair's_order": {"agree": 2, "disagree": 0, "too_close_to_tell": 1}, "mean_difference": 0.0667, "mean_absolute_difference_as_percent_of_the_mean_size": 10.7, "mean_absolute_difference_in_changes_between_members_as_percent_of_their_mean_size": 25.7}, "HSE06-D3 against r²SCAN+rVV10": {"on_each_member's_sign": {"agree": 3, "disagree": 0}, "on_each_pair's_order": {"agree": 2, "disagree": 0, "too_close_to_tell": 1}, "mean_difference": -0.06, "mean_absolute_difference_as_percent_of_the_mean_size": 9.6, "mean_absolute_difference_in_changes_between_members_as_percent_of_their_mean_size": 28.6}, "ωB97M-V against r²SCAN+rVV10": {"on_each_member's_sign": {"agree": 3, "disagree": 0}, "on_each_pair's_order": {"agree": 2, "disagree": 0, "too_close_to_tell": 1}, "mean_difference": -0.0867, "mean_absolute_difference_as_percent_of_the_mean_size": 13.9, "mean_absolute_difference_in_changes_between_members_as_percent_of_their_mean_size": 17.1}}}]}